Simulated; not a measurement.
{"formula": "Pd2Ge3", "space_group": "Pnma", "property": "Bader charges", "method": {"name": "r²SCAN, with Bader's analysis of the density", "program": "our DFT code", "known_error": "In our tests on over 100 crystals, our DFT code's and VASP's mean charges of an element differed by 0.01 e in the median, and by about 0.3 e at most, in perchlorates, where our DFT code's match a calculation with all the electrons."}, "notes": ["Sites are numbered by element in the order of the structure's list, and are given only where an element's atoms differ by 0.05 e or more.", "A Bader charge is not an oxidation state: in a salt it's usually smaller, and in an alloy it also counts how the atoms share the space.", "Our own script averages the atoms' charges, and gives any maximum of the density on a bond between two like atoms of a non-metal or metalloid to those atoms.", "Electrons between the atoms, as in an electride, count as an atom's unless the density has a maximum there."], "structure": {"cell": {"a": 16.778, "b": 3.245, "c": 6.328}, "sites": [["Pd", "4c", 0.0036, 0.25, 0.1918], ["Pd", "4c", 0.3303, 0.25, 0.2013], ["Ge", "4c", 0.0696, 0.25, 0.5484], ["Ge", "4c", 0.2723, 0.25, 0.8344], ["Ge", "4c", 0.3875, 0.25, 0.579]], "relaxed_in": "r²SCAN", "starting_structure": "a guess, made by putting other elements into another crystal's structure, and relaxing or resizing it with learned potentials"}, "values": {"mean_charges_e": {"Pd": -0.46, "Ge": 0.31}, "charges_of_unlike_sites_e": {"Pd1": -0.43, "Pd2": -0.49, "Ge1": 0.37, "Ge2": 0.3, "Ge3": 0.25}, "mean_basin_volumes_Å3": {"Pd": 17.7, "Ge": 16.9}}, "ground_state": {"method": "r²SCAN", "program": "our DFT code", "energy_above_hull_meV_per_atom": 78, "magnetic_order": "none"}, "run_times": {"this_property": ["Our DFT code, r²SCAN single point with Bader charges (20 atoms, 264 k-points): 29 s on 16 vCPUs (AMD EPYC)."]}}